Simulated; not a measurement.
{"series": "Defects on a site of Ge in germanium, at the charge 0", "what_changes": "the guest", "about": "These values are gathered from the members' own records, and the series may have further members that aren't given here. A pair of members is compared in the methods that have both. The methods disagree on it if two put it in opposite orders, each by more than any stated margin, and it's otherwise too close to tell if one is within that margin. Signs are counted likewise. A percentage is null where the mean size is within the margin. Agreement between methods doesn't show that they're right.", "quantities": [{"quantity": "the relaxation volume, in Å³", "methods_and_checks": ["Plane-wave PAW DFT, from supercells' stresses, with each method on its own lattice. Against measurements, and as a share of their mean size, HSE06 missed the volumes of 12 dopants in Si, Ge, GaAs and diamond by 20% on average, the pressure shifts of 16 levels in Si, Ge, GaAs and InP by 19%, and the traceless dipoles of 6 defects in Si and diamond by 26%, with every clear sign right. Most of those levels' shifts are largely the band's own. No other host was checked, and so no oxide or nitride."], "members": [{"member": "Ag on a site of Ge", "note": "This volume may depend on the supercell."}, {"member": "Au on a site of Ge", "note": "This volume may depend on the supercell."}, {"member": "C on a site of Ge", "note": "This volume may depend on the supercell."}, {"member": "Cd on a site of Ge", "note": "This volume may depend on the supercell."}, {"member": "Co on a site of Ge", "note": "This volume may depend on the supercell."}, {"member": "Cr on a site of Ge", "note": "This volume may depend on the supercell."}, {"member": "Cu on a site of Ge", "note": "This volume may depend on the supercell."}, {"member": "Hf on a site of Ge", "note": "This volume may depend on the supercell."}, {"member": "Hg on a site of Ge", "note": "This volume may depend on the supercell."}, {"member": "Ir on a site of Ge", "note": "This volume may depend on the supercell."}, {"member": "Mn on a site of Ge", "note": "This volume may depend on the supercell."}, {"member": "Mo on a site of Ge", "note": "This volume may depend on the supercell."}, {"member": "N on a site of Ge", "note": "This volume may depend on the supercell."}, {"member": "Nb on a site of Ge", "note": "This volume may depend on the supercell."}, {"member": "Ni on a site of Ge", "note": "This volume may depend on the supercell."}, {"member": "O on a site of Ge", "note": "This volume may depend on the supercell."}, {"member": "Os on a site of Ge", "note": "This volume may depend on the supercell."}, {"member": "Pd on a site of Ge", "note": "This volume may depend on the supercell."}, {"member": "Pt on a site of Ge", "note": "This volume may depend on the supercell."}, {"member": "Re on a site of Ge", "note": "This volume may depend on the supercell."}, {"member": "Rh on a site of Ge", "note": "This volume may depend on the supercell."}, {"member": "Ru on a site of Ge", "note": "This volume may depend on the supercell."}, {"member": "S on a site of Ge", "note": "This volume may depend on the supercell."}, {"member": "Se on a site of Ge", "note": "This volume may depend on the supercell."}, {"member": "Si on a site of Ge", "note": "This volume may depend on the supercell."}, {"member": "Sn on a site of Ge", "note": "This volume may depend on the supercell."}, {"member": "Ta on a site of Ge", "note": "This volume may depend on the supercell."}, {"member": "Tc on a site of Ge", "note": "This volume may depend on the supercell.", "DD-r²SCAN": 0.0}, {"member": "Ti on a site of Ge", "note": "This volume may depend on the supercell."}, {"member": "W on a site of Ge", "note": "This volume may depend on the supercell."}, {"member": "Zr on a site of Ge", "note": "This volume may depend on the supercell."}, {"member": "a vacancy of Ge", "note": "This volume may depend on the supercell."}]}]}